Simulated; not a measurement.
{"series": "Competing phases: perovskite ATiO₃ with 3 Y for A and 3 Al for Ti in 8 formula units, with its cations in a quasi-random order, stress-free", "what_changes": "A", "about": "These values are gathered from the members' own records, and the series may have further members that aren't given here. A pair of members is compared in the methods that have both. The methods disagree on it if two put it in opposite orders, each by more than any stated margin, and it's otherwise too close to tell if one is within that margin. Signs are counted likewise. A percentage is null where the mean size is within the margin. Agreement between methods doesn't show that they're right.", "quantities": [{"quantity": "its energy over the compounds into which it could split, in meV per formula unit", "methods_and_checks": ["DFT in VASP at 0 K, in small ordered cells, from structures that the learned potential PET-MAD proposed. Each functional has its own relaxations, but for HSE06, which is on the r²SCAN+rVV10 structures. For such cells it has no check against measurements. A doped cell is one arrangement in one shape of cell, either of which can decide the sign of a change."], "members": [{"member": "Ba", "note": "As the cell repeats, its added Y and Al atoms form endless sheets of sites under 4 Å apart.", "r²SCAN+rVV10": 424.2, "PBEsol": 383.3, "LDA": 386.8, "HSE06": 420.3}, {"member": "Ca", "note": "As the cell repeats, its added Y and Al atoms form endless sheets of sites under 4 Å apart. ", "r²SCAN+rVV10": 52.9, "PBEsol": 45.2, "LDA": 42.2, "HSE06": 54.6}, {"member": "Sr", "note": "As the cell repeats, its added Y and Al atoms form endless sheets of sites under 4 Å apart.", "r²SCAN+rVV10": 189.2, "PBEsol": 171.9, "LDA": 163.3, "HSE06": 201.2}], "agreement": {"margin": 1.5, "all methods": {"on_each_member's_sign": {"agree": 3, "disagree": 0}, "on_each_pair's_order": {"agree": 3, "disagree": 0}}, "PBEsol against r²SCAN+rVV10": {"on_each_member's_sign": {"agree": 3, "disagree": 0}, "on_each_pair's_order": {"agree": 3, "disagree": 0}, "mean_difference": -22.0, "mean_absolute_difference_as_percent_of_the_mean_size": 9.9, "mean_absolute_difference_in_changes_between_members_as_percent_of_their_mean_size": 8.9}, "LDA against r²SCAN+rVV10": {"on_each_member's_sign": {"agree": 3, "disagree": 0}, "on_each_pair's_order": {"agree": 3, "disagree": 0}, "mean_difference": -24.7, "mean_absolute_difference_as_percent_of_the_mean_size": 11.1, "mean_absolute_difference_in_changes_between_members_as_percent_of_their_mean_size": 7.2}, "HSE06 against r²SCAN+rVV10": {"on_each_member's_sign": {"agree": 3, "disagree": 0}, "on_each_pair's_order": {"agree": 3, "disagree": 0}, "mean_difference": 3.27, "mean_absolute_difference_as_percent_of_the_mean_size": 2.6, "mean_absolute_difference_in_changes_between_members_as_percent_of_their_mean_size": 4.3}}}]}